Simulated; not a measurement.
{"property": "local vibrational modes of a defect", "host": "wurtzite AlN", "formula": "AlN", "defect": "Be on a site of Al paired with a vacancy of N", "symbol": "Be_Al–v_N", "charge": "0", "space_group_of_the_host": "P6_3mc", "series": ["Local modes of Be on a site of Al paired with another defect, in wurtzite AlN", "Local modes of Be_Al–v_N in wurtzite AlN, by charge", "Local modes of Be_Al–v_N(0) across hosts"], "method": "Every value is calculated by DFT, and not measured, in the plane-wave PAW program VASP 6.6.1, and is in the meta-GGA r²SCAN unless it's under another method's name. The cell has 72 sites, on the lattice of r²SCAN in our DFT code, with one mean-value k-point, a cutoff of 500 eV and the PAW files Al, Be and N_GW_new. Each run began with a rough one in PBEsol. The form and spin that it starts from were the lowest at this charge in HSE06, in a search of many sites, shapes and spins in our DFT code, on an earlier build, in which this charge is stable for some Fermi levels. That leaves out states whose carrier spreads into the host's bands. Such a search misses a lower form in about 4% of cases. r²SCAN relaxed that start, and moved the light atom (Be#1) by ±0.02 Å along three axes. The other force constants began as the perfect supercell's in r²SCAN, with guessed springs for new bonds. Those that a local mode needs were then calculated, by further moves along it, until at least 95% of it lay along calculated moves. That analysis is by our own code. To compare methods, the screened hybrid HSE06 and the GGAs PBEsol and RPBE were each set to relax the defect in that cell, and to move one light atom there along its stiffest axis. All keep that one lattice. Each method's own would change its values. There is no dispersion term, spin–orbit coupling, temperature or zero-point expansion of the lattice.", "lab_check": "For modes of heavier atoms, r²SCAN passed a check against 45 measured lines in semiconductors, with none in an oxide. It found no mode for one. Its harmonic values of the rest were 2.0% off on average and 9% at worst, and its changes between defects in one host were 8% off, with the right sign in 269 of the 270 that were over 3%. HSE06 was about 2% off, and PBEsol and RPBE 3 to 4% too low. Over both H and heavier atoms, 45 isotope shifts were 4.6% off. Most of the measured lines were read in abstracts, reviews and tables, and no mode in a gap of the host's bands was among them.", "known_error": "In 95 defects in oxides, nitrides and other crystals with wide gaps, a cell of about twice this size changed local modes by 0.5% on average and 2.6% at most, but for one that relaxed otherwise. A 2×2×2 k-mesh changed those of about 120 defects by 0.2% on average and 3% at most. Harder PAW files at 950 eV changed 115 defects' modes by 0.5% on average and 7% at most. Moving every atom changed three defects' by at most 0.2%. A mode near a band's edge can count as local in one cell and not in another, and one can be missed if it's weakly localised, above all in a gap, or if it lies mostly on a displaced neighbour. Under 1,000 cm⁻¹ HSE06's values, which come from its forces, are now and then rough. ", "definitions": "A local mode here lies outside the perfect crystal's phonon bands (over 1% above their top, or in a gap and 2.5% clear of them), and has at least 30% of its kinetic energy on the light atoms and their neighbours. The defect's other atoms may have modes of their own, which are given apart, and only where they were calculated and lie over 2% above the bands. The point group is that of the atoms within about 3 Å of the defect, to 0.05 Å. Modes that it makes degenerate are given as one, at their mean, since the cell's shape and its k-points can split them, and can lower the point group too. Wavenumbers are harmonic unless they're called anharmonic, and are for each element's commonest isotope. Whether a mode shows in infrared absorption or Raman scattering isn't calculated. A light atom's force constants and own wavenumbers are with every other atom held, along its three principal axes, and aren't lines of a spectrum. Its quartiles are those of the wavenumbers among which its kinetic energy along that axis is shared once all atoms move. Inside the host's bands these are rough, since they rest mostly on the perfect crystal's force constants, and are no sharp lines. A small v is a vacancy.", "structure_in_r²SCAN": {"shape": "One Be lies 0.41 Å from a 4-fold site of Al, with 3 N at 1.72 Å. A 4-fold site of N is empty, 2.30 Å from the Be.", "point_group": "Cs", "atoms_Å": {"Be#1": "0.000 0.000 0.000", "N#2": "-0.307 -0.177 1.679", "N#3": "-0.303 1.538 -0.700", "N#4": "1.179 -1.033 -0.701"}, "largest_force_left_eV/Å": 0.004}, "electrons_in_r²SCAN": {"net_spin_μB": 0, "least_gap_within_one_spin_at_the_k_point_eV": 4.01, "energies_of_other_net_spins_above_it_unrelaxed_eV": {"2 μB": 3.2}}, "top_of_the_host's_phonon_bands_in_r²SCAN": "898 cm⁻¹, from the force constants of a perfect cell of 160 sites. Those lack the long-range field of the longest longitudinal optical waves, which may lie higher, or in a gap. Without that field a gap among the optical bands can also close, and a mode in it then isn't listed.", "local_modes": "In r²SCAN none was found about Be#1, whose motion is shared among the host's own modes, or only weakly localised.", "light_atoms_in_r²SCAN": [{"atom": "Be#1", "neighbours_Å": {"N#2": 1.716, "N#3": 1.716, "N#4": 1.717}, "principal_axes": [{"axis": "-0.49 0.87 -0.04", "force_constant_eV/Å²": 14.4, "own_wavenumber_cm⁻¹": 658, "quartiles_cm⁻¹": [560, 680, 740]}, {"axis": "0.33 0.14 -0.94", "force_constant_eV/Å²": 13.8, "own_wavenumber_cm⁻¹": 646, "quartiles_cm⁻¹": [530, 660, 720]}, {"axis": "0.81 0.47 0.35", "force_constant_eV/Å²": 7.97, "own_wavenumber_cm⁻¹": 490, "quartiles_cm⁻¹": [420, 500, 510]}]}], "own_wavenumber_of_Be#1_along_its_stiffest_axis": {"by_method_cm⁻¹": {"r²SCAN": 658, "HSE06": 672, "PBEsol": 672, "RPBE": 678}, "methods'_range_as_%_of_their_mean": 3.0}, "bonds_by_method_Å": {"mean from Be#1 to N#2, N#3 and N#4": {"r²SCAN": 1.717, "HSE06": 1.715, "PBEsol": 1.711, "RPBE": 1.709}}, "host_crystal": {"primitive_cell_Å": ["3.1071 0.0000 0.0000", "-1.5536 2.6908 0.0000", "0.0000 0.0000 4.9789"], "supercell_matrices": {"72 sites": [[-3, -1, -1], [3, 1, -1], [0, -3, 1]]}}, "run_times": ["r²SCAN relaxation, force constants and local modes, in VASP, in the small cell (71 atoms): 761 s on 16 vCPUs (AMD EPYC).", "HSE06 relaxation and displacements, in VASP, in the small cell (71 atoms): 428 s on 16 vCPUs (Intel Xeon).", "PBEsol relaxation and displacements, in VASP, in the small cell (71 atoms): 125 s on 16 vCPUs (Intel Xeon).", "RPBE relaxation and displacements, in VASP, in the small cell (71 atoms): 128 s on 16 vCPUs (Intel Xeon).", "r²SCAN single point at another spin, in VASP, in the small cell (71 atoms): 73 s on 16 vCPUs (Intel Xeon)."]}